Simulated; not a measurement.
{"series": "Adsorption of compounds of Al on Si(100)-(2×1), with one H on each dimer atom, beyond DFT", "what_changes": "the ligands", "about": "These values are gathered from the members' own records, and the series may have further members that aren't given here. A pair of members is compared in the methods that have both. The methods disagree on it if two put it in opposite orders, each by more than any stated margin, and it's otherwise too close to tell if one is within that margin. Signs are counted likewise. A percentage is null where the mean size is within the margin. Agreement between methods doesn't show that they're right.", "quantities": [{"quantity": "adsorption energy, in eV", "methods_and_checks": ["Plane-wave PAW DFT, with one adsorbate in a periodic slab's cell. A learned potential proposed the poses, r²SCAN+rVV10 relaxed the best, and the other functionals took its lowest structure, which they relaxed again on metals and left as it was elsewhere, so another form may be lower in them. Each value is for the lowest structure found in which the adsorbate stays whole, counted from the clean slab and the free adsorbate, and is negative for binding. A member that reacted in every start, or in effect in its lowest structure, is missing. Reactions weren't searched for and no barrier was calculated, so a member with no remark on a lower product may be only metastable too. Members can also differ in their cell, as each one's coverage shows, and unlike surfaces in their slab's thickness and in how fully they're ended. The methods beyond DFT are single points on r²SCAN+rVV10's structures. The RPA takes the whole slab and PBEsol's orbitals, and rSE adds renormalised single excitations. A CCSD(T)-corrected value is RPA+rSE's on the slab, or failing that r²SCAN+rVV10's, plus CCSD(T)'s difference from it on a capped cluster."], "members": [{"member": "AlCl3", "note": "0.8 per nm²; Al bonded to the surface's H at 1.80 Å; counted from the monomer, though its vapour can be largely dimers; in r²SCAN+rVV10 its class is unchecked against measurements; in CCSD(T) its class is unchecked against measurements", "CCSD(T)-corrected": -0.74, "RPA+rSE": -0.77, "RPA": -0.61, "r²SCAN+rVV10": -0.74, "rev-vdW-DF2": -0.69, "RPBE-D3": -0.66, "HSE06-D3": -0.93, "ωB97M-V": -0.81}, {"member": "AlMe2Cl", "note": "0.8 per nm²; Al partly bonded to the surface's H at 1.91 Å; counted from the monomer, though its vapour can be largely dimers; in r²SCAN+rVV10 its class is unchecked against measurements; in CCSD(T) its class is unchecked against measurements", "CCSD(T)-corrected": -0.58, "RPA+rSE": -0.61, "RPA": -0.46, "r²SCAN+rVV10": -0.59, "rev-vdW-DF2": -0.55, "RPBE-D3": -0.5, "HSE06-D3": -0.74, "ωB97M-V": -0.66}, {"member": "AlMe3", "note": "0.8 per nm²; Al partly bonded to the surface's H at 2.00 Å; counted from the monomer, though its vapour can be largely dimers; in r²SCAN+rVV10 its class is unchecked against measurements; in CCSD(T) its class is unchecked against measurements", "CCSD(T)-corrected": -0.49, "RPA+rSE": -0.53, "RPA": -0.38, "r²SCAN+rVV10": -0.51, "rev-vdW-DF2": -0.49, "RPBE-D3": -0.44, "HSE06-D3": -0.64, "ωB97M-V": -0.58}], "agreement": {"margin": 0.05, "all methods": {"on_each_member's_sign": {"agree": 3, "disagree": 0}, "on_each_pair's_order": {"agree": 3, "disagree": 0}}, "RPA+rSE against CCSD(T)-corrected": {"on_each_member's_sign": {"agree": 3, "disagree": 0}, "on_each_pair's_order": {"agree": 3, "disagree": 0}, "mean_difference": -0.0333, "mean_absolute_difference_as_percent_of_the_mean_size": 5.5, "mean_absolute_difference_in_changes_between_members_as_percent_of_their_mean_size": 4.0}, "RPA against CCSD(T)-corrected": {"on_each_member's_sign": {"agree": 3, "disagree": 0}, "on_each_pair's_order": {"agree": 3, "disagree": 0}, "mean_difference": 0.12, "mean_absolute_difference_as_percent_of_the_mean_size": 19.9, "mean_absolute_difference_in_changes_between_members_as_percent_of_their_mean_size": 8.0}, "r²SCAN+rVV10 against CCSD(T)-corrected": {"on_each_member's_sign": {"agree": 3, "disagree": 0}, "on_each_pair's_order": {"agree": 3, "disagree": 0}, "mean_difference": -0.01, "mean_absolute_difference_as_percent_of_the_mean_size": 1.7, "mean_absolute_difference_in_changes_between_members_as_percent_of_their_mean_size": 8.0}, "rev-vdW-DF2 against CCSD(T)-corrected": {"on_each_member's_sign": {"agree": 3, "disagree": 0}, "on_each_pair's_order": {"agree": 3, "disagree": 0}, "mean_difference": 0.0267, "mean_absolute_difference_as_percent_of_the_mean_size": 4.4, "mean_absolute_difference_in_changes_between_members_as_percent_of_their_mean_size": 20.0}, "RPBE-D3 against CCSD(T)-corrected": {"on_each_member's_sign": {"agree": 3, "disagree": 0}, "on_each_pair's_order": {"agree": 3, "disagree": 0}, "mean_difference": 0.07, "mean_absolute_difference_as_percent_of_the_mean_size": 11.6, "mean_absolute_difference_in_changes_between_members_as_percent_of_their_mean_size": 12.0}, "HSE06-D3 against CCSD(T)-corrected": {"on_each_member's_sign": {"agree": 3, "disagree": 0}, "on_each_pair's_order": {"agree": 3, "disagree": 0}, "mean_difference": -0.167, "mean_absolute_difference_as_percent_of_the_mean_size": 27.6, "mean_absolute_difference_in_changes_between_members_as_percent_of_their_mean_size": 16.0}, "ωB97M-V against CCSD(T)-corrected": {"on_each_member's_sign": {"agree": 3, "disagree": 0}, "on_each_pair's_order": {"agree": 3, "disagree": 0}, "mean_difference": -0.08, "mean_absolute_difference_as_percent_of_the_mean_size": 13.3, "mean_absolute_difference_in_changes_between_members_as_percent_of_their_mean_size": 8.0}}}]}